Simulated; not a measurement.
{"material": "P-3m1 Ge₂Sb₂Te₅(0001) on P2₁/m ZrS₃(001)", "family": "junctions of semiconductors and insulators", "design": {"substrate": "ZrS3", "film": "Ge2Sb2Te5", "fit": 1}, "method": "One abrupt interface between two stoichiometric slabs in vacuum, at 0 K, with the film strained to the substrate. Indices are on the axes of each space group's standard setting. Each crystal was relaxed beforehand in r²SCAN+rVV10 in VASP. The learned potential PET-MAD ranked its faces and endings, and with D3 chose the arrangement, and but for magnetic metals and some other magnets set the film's thinning and inner displacements and each slab's far face, which DFT holds as they are. r²SCAN+rVV10 in our DFT code (PAW, 480 eV, dipole correction) relaxed up to 6 Å on each side of the interface, and the same atoms of each slab alone, for up to three pairs of endings. The values are those of the pair with the highest work of separation less the cost of its two cuts, which is the potential's less what the bare slabs gain in DFT. Band edges are those of the unstrained bulk crystals in HSE06, plus any spin–orbit shift from r²SCAN in VASP, lined up by the atoms' potentials in each slab's middle, and followed to the interface along any field there.", "check_against_measurements": {"summary": "The valence offsets were compared with published measurements on 103 pairs, whatever face was measured, and the conduction offsets on 40, many of them derived from measured gaps. They were 0.91 and 0.93 eV off (root mean square). Half of the valence offsets were within 0.38 eV, but 19 missed by over 1 eV, and the worst by 3.9 eV. Sorted afterwards, those with a face that is said to be made neutral by a partly filled plane, or with a warning of a field, did no better than predicting no change, and those with a gap of over 6 eV were about 1.2 eV off. The work and the dipole are unchecked. About a fifth of the library was added after this comparison: most of its magnets, ordered alloys and semimetals, every crystal of over 24 atoms, and those with Pr, Nd or a noble gas.", "properties": {"valence offset": {"bar": "missed, with a mean error in a change of 0.92 eV, against a bar of 0.35 and 1.76 for predicting no change", "least_change_taken_as_resolved": "0.95 eV"}, "conduction offset": {"bar": "missed, with a mean error in a change of 0.70 eV, against a bar of 0.35 and 1.42 for predicting no change", "least_change_taken_as_resolved": "0.95 eV"}}}, "warnings": ["Spin–orbit coupling may close or invert Ge₂Sb₂Te₅'s gap, which these edges don't allow for, so they may be out by a few tenths of an eV.", "Ge₂Sb₂Te₅ is a small ordered cell, which stands for a crystal whose mixed atoms are usually disordered. Its gap and band edges may differ from a random one's by a few tenths of an eV.", "Nothing tests how far the two crystals would react in time, or whether this interface could be grown. Other faces, endings or oxygen contents can give very different values."], "caution": "Some of these results are doubtful; see the notes after them.", "substrate": {"formula": "ZrS3", "space_group": "P2_1/m", "lattice_lengths_A": [5.143, 3.637, 9.022], "face": "(001)", "cells_in_the_ending": 1, "outer_planes_before_relaxing": "S₂, Zr at 1.6 Å, S at 2.5 Å", "on_the_relaxed_bare_face": "each element's outermost atom lies at a depth of 0.0 Å for S and 1.6 Å for Zr", "hse06_gap_eV": 1.97, "r2scan_rvv10_gap_without_spin_orbit_coupling_eV": 1.43, "spin_orbit_coupling_included": true, "bare_ionisation_energy_eV": 6.61, "bare_electron_affinity_eV": 4.64}, "film": {"formula": "Ge2Sb2Te5", "space_group": "P-3m1", "lattice_lengths_A": [4.243, 4.243, 17.33], "face": "(0001)", "cells_in_the_ending": 1, "outer_planes_before_relaxing": "Te, Sb at 1.7 Å", "on_the_relaxed_bare_face": "each element's outermost atom lies at a depth of 0.0 Å for Te, 1.7 Å for Sb and 5.5 Å for Ge", "note": "The lattice lengths are the unstrained crystal's, and the bare levels the strained film's.", "hse06_gap_eV": 0.33, "r2scan_rvv10_gap_without_spin_orbit_coupling_eV": 0.37, "spin_orbit_coupling_included": true, "bare_ionisation_energy_eV": 4.56, "bare_electron_affinity_eV": 4.23}, "fit": "5 cells of Ge₂Sb₂Te₅(0001) on 4 of ZrS₃(001), with [1-100] along [010], in 74.8 Å² and 186 atoms; the film is strained by −1.0% and −3.0% in the plane and +2.1% along its normal", "values": {"valence_offset_eV": 1.74, "conduction_offset_eV": 0.11, "work_of_separation_J_per_m2": 0.31, "shortest_distance_across_A": 3.74, "interface_dipole_eV": -0.31, "alignment": "between types I and II, as the two conduction edges are nearly level"}, "standard_errors": {"valence_offset_eV": 0.2, "conduction_offset_eV": 0.2, "interface_dipole_eV": 0.2}, "definitions": {"valence_offset_eV": "The film's valence edge less the substrate's.", "conduction_offset_eV": "The film's conduction edge less the substrate's.", "work_of_separation_J_per_m2": "The energy to part the interface into two relaxed slabs, with the film still strained.", "shortest_distance_across_A": "The shortest distance between an atom of the substrate and one of the film.", "interface_dipole_eV": "How far joining raises the film's levels against the substrate's, from where a common vacuum level puts them.", "standard_errors": "Rough allowances for tied endings, a field in a slab, charge in r²SCAN's bands or a semimetal's gap on the k-mesh. They aren't statistical, and leave out the method's own error."}, "search": ["the learned potential PET-MAD, with D3's dispersion, relaxed 32 placings, and has a work of separation of 0.34 J/m² for this one", "ZrS₃ ends, before relaxing and in one cell of its face, in S₂, Zr at 1.6 Å, S at 2.5 Å", "Ge₂Sb₂Te₅ ends, before relaxing and in one cell of its face, in Te, Sb at 1.7 Å"], "other_endings": [], "bonding": "shortest distance across 3.74 Å (Te–S, the film's atom first); contacts within 1.17 times their covalent radii and 0.7 Å of both atoms' shortest: none", "structure": {"cell_A": [[-7.273, 0.0, 0.0], [-3.637, -10.286, 0.0], [0.0, 0.0, 76.8]], "symbols": "S S Zr S S Zr S S S S Zr S S Zr S S S S Zr S S Zr S S S S Zr S S Zr S S S S Zr S S Zr S S S S Zr S S Zr S S S S Zr S S Zr S S S S Zr S S Zr S S S S Zr S S Zr S S S S Zr S S Zr S S S S Zr S S Zr S S S S Zr S S Zr S S Te Sb Te Ge Te Ge Te Sb Te Te Sb Te Ge Te Ge Te Sb Te Te Sb Te Ge Te Ge Te Sb Te Te Sb Te Ge Te Ge Te Sb Te Te Sb Te Ge Te Ge Te Sb Te Te Sb Te Ge Te Ge Te Sb Te Te Sb Te Ge Te Ge Te Sb Te Te Sb Te Ge Te Ge Te Sb Te Te Sb Te Ge Te Ge Te Sb Te Te Sb Te Ge Te Ge Te Sb Te", "substrate_atoms": 96, "positions_from_the_learned_potential_A": [[-6.36, -0.09, 8.78], [-6.37, -3.16, 8.79], [-4.55, -4.2, 10.36], [-4.55, -1.62, 11.27], [-6.37, -4.2, 12.22], [-6.36, -1.63, 13.13], [-4.55, -2.67, 14.69], [-4.55, -0.61, 14.71], [-6.36, -4.06, 17.73], [-6.36, -1.99, 17.75], [-4.55, -3.03, 19.31], [-4.55, -0.46, 20.21], [-6.36, -3.04, 21.18], [-6.36, -0.46, 22.08], [-4.55, -1.5, 23.64], [-4.55, -4.58, 23.66], [-6.36, -2.89, 26.68], [-6.36, -0.83, 26.7], [-4.55, -1.87, 28.26], [-4.54, -4.44, 29.17], [-6.36, -1.87, 30.13], [-6.36, -4.44, 31.02], [-4.56, -0.33, 32.61], [-4.54, -3.41, 32.6], [-2.73, -0.09, 8.78], [-2.73, -3.16, 8.79], [-8.18, -4.2, 10.36], [-0.91, -1.62, 11.27], [-2.73, -4.2, 12.22], [-2.73, -1.63, 13.13], [-8.18, -2.67, 14.69], [-0.91, -0.61, 14.71], [-2.73, -4.06, 17.73], [-2.73, -1.99, 17.75], [-8.18, -3.03, 19.31], [-0.91, -0.46, 20.21], [-2.73, -3.04, 21.18], [-2.73, -0.46, 22.08], [-0.91, -1.5, 23.64], [-8.18, -4.58, 23.66], [-2.73, -2.89, 26.68], [-2.73, -0.83, 26.7], [-0.91, -1.87, 28.26], [-8.18, -4.44, 29.17], [-2.73, -1.87, 30.13], [-2.73, -4.44, 31.02], [-0.89, -0.33, 32.6], [-8.18, -3.41, 32.6], [-6.36, -5.23, 8.78], [-6.37, -8.31, 8.79], [-4.55, -9.34, 10.36], [-4.55, -6.77, 11.27], [-6.37, -9.34, 12.22], [-6.36, -6.77, 13.13], [-4.55, -7.81, 14.69], [-4.55, -5.75, 14.71], [-6.36, -9.2, 17.73], [-6.36, -7.14, 17.75], [-4.55, -8.18, 19.31], [-4.55, -5.6, 20.21], [-6.36, -8.18, 21.18], [-6.36, -5.61, 22.08], [-4.55, -6.65, 23.64], [-4.55, -9.73, 23.66], [-6.36, -8.03, 26.68], [-6.36, -5.97, 26.7], [-4.55, -7.01, 28.26], [-4.54, -9.58, 29.17], [-6.36, -7.01, 30.13], [-6.36, -9.59, 31.02], [-4.54, -5.47, 32.6], [-4.56, -8.55, 32.61], [-2.73, -5.23, 8.78], [-10.01, -8.31, 8.79], [-8.18, -9.34, 10.36], [-8.18, -6.77, 11.27], [-10.0, -9.34, 12.22], [-2.73, -6.77, 13.13], [-8.18, -7.81, 14.69], [-8.18, -5.75, 14.71], [-10.0, -9.2, 17.73], [-2.73, -7.14, 17.75], [-8.18, -8.18, 19.31], [-8.18, -5.6, 20.21], [-10.0, -8.18, 21.18], [-2.73, -5.61, 22.08], [-8.18, -6.65, 23.64], [-8.18, -9.73, 23.66], [-10.0, -8.03, 26.68], [-2.73, -5.97, 26.7], [-8.18, -7.01, 28.26], [-8.18, -9.58, 29.17], [-2.73, -7.01, 30.13], [-10.0, -9.58, 31.02], [-8.18, -5.48, 32.6], [-8.17, -8.55, 32.6], [-1.62, -2.37, 68.02], [-0.39, -0.32, 66.27], [-2.81, -0.32, 64.22], [-1.58, -2.38, 62.53], [-0.36, -0.32, 60.77], [-2.78, -0.32, 59.02], [-1.56, -2.38, 57.33], [-0.35, -0.32, 55.26], [-2.76, -0.32, 53.52], [-1.59, -2.38, 50.33], [-0.37, -0.32, 48.59], [-2.79, -0.32, 46.52], [-1.58, -2.38, 44.83], [-0.36, -0.32, 43.07], [-2.78, -0.32, 41.32], [-1.54, -2.38, 39.64], [-0.32, -0.32, 37.57], [-2.72, -0.32, 35.85], [-5.26, -4.43, 68.02], [-4.03, -2.38, 66.27], [-6.44, -2.38, 64.22], [-5.21, -4.44, 62.53], [-3.99, -2.38, 60.77], [-6.42, -2.38, 59.02], [-5.2, -4.43, 57.33], [-3.98, -2.38, 55.26], [-6.39, -2.38, 53.52], [-5.23, -4.44, 50.33], [-4.01, -2.38, 48.59], [-6.43, -2.38, 46.52], [-5.21, -4.44, 44.83], [-3.99, -2.38, 43.07], [-6.42, -2.38, 41.32], [-5.18, -4.43, 39.65], [-3.96, -2.37, 37.57], [-6.36, -2.36, 35.83], [-5.26, -8.55, 68.02], [-4.03, -6.49, 66.27], [-6.44, -6.49, 64.22], [-5.21, -8.55, 62.53], [-3.99, -6.49, 60.77], [-6.42, -6.49, 59.02], [-5.2, -8.55, 57.33], [-3.98, -6.49, 55.26], [-6.39, -6.49, 53.52], [-5.23, -8.55, 50.33], [-4.01, -6.49, 48.59], [-6.43, -6.49, 46.52], [-5.21, -8.55, 44.83], [-3.99, -6.49, 43.07], [-6.42, -6.49, 41.32], [-5.18, -8.55, 39.65], [-3.96, -6.49, 37.57], [-6.36, -6.5, 35.83], [-8.9, -6.49, 68.02], [-7.66, -4.43, 66.27], [-2.81, -4.43, 64.22], [-8.85, -6.49, 62.53], [-7.63, -4.43, 60.77], [-2.78, -4.44, 59.02], [-8.84, -6.49, 57.33], [-7.62, -4.43, 55.26], [-2.76, -4.43, 53.52], [-8.87, -6.49, 50.33], [-7.64, -4.44, 48.59], [-2.79, -4.43, 46.52], [-8.85, -6.49, 44.83], [-7.63, -4.43, 43.07], [-2.78, -4.44, 41.32], [-8.82, -6.49, 39.64], [-7.59, -4.43, 37.56], [-2.73, -4.43, 35.86], [-5.26, -0.32, 68.02], [-7.66, -8.55, 66.27], [-10.08, -8.55, 64.22], [-5.21, -0.32, 62.53], [-7.63, -8.55, 60.77], [-10.06, -8.55, 59.02], [-5.2, -0.32, 57.33], [-7.62, -8.55, 55.26], [-10.03, -8.55, 53.52], [-5.23, -0.32, 50.33], [-7.64, -8.55, 48.59], [-10.06, -8.55, 46.52], [-5.21, -0.32, 44.83], [-7.63, -8.55, 43.07], [-10.06, -8.55, 41.32], [-5.18, -0.32, 39.65], [-7.59, -8.54, 37.57], [-9.99, -8.54, 35.85]], "relaxed_positions_A": [[-6.36, -0.09, 8.78], [-6.37, -3.16, 8.79], [-4.55, -4.2, 10.36], [-4.55, -1.62, 11.27], [-6.37, -4.2, 12.22], [-6.36, -1.63, 13.13], [-4.55, -2.67, 14.69], [-4.55, -0.61, 14.71], [-6.36, -4.06, 17.73], [-6.36, -1.99, 17.75], [-4.55, -3.03, 19.31], [-4.55, -0.46, 20.21], [-6.36, -3.04, 21.18], [-6.36, -0.46, 22.08], [-4.55, -1.5, 23.64], [-4.55, -4.58, 23.66], [-6.36, -2.89, 26.68], [-6.36, -0.83, 26.7], [-4.55, -1.87, 28.26], [-4.55, -4.44, 29.16], [-6.36, -1.87, 30.13], [-6.36, -4.44, 31.03], [-4.56, -0.33, 32.6], [-4.54, -3.41, 32.6], [-2.73, -0.09, 8.78], [-2.73, -3.16, 8.79], [-8.18, -4.2, 10.36], [-0.91, -1.62, 11.27], [-2.73, -4.2, 12.22], [-2.73, -1.63, 13.13], [-8.18, -2.67, 14.69], [-0.91, -0.61, 14.71], [-2.73, -4.06, 17.73], [-2.73, -1.99, 17.75], [-8.18, -3.03, 19.31], [-0.91, -0.46, 20.21], [-2.73, -3.04, 21.18], [-2.73, -0.46, 22.08], [-0.91, -1.5, 23.64], [-8.18, -4.58, 23.66], [-2.73, -2.89, 26.68], [-2.73, -0.83, 26.7], [-0.91, -1.87, 28.26], [-8.18, -4.44, 29.16], [-2.73, -1.87, 30.13], [-2.73, -4.44, 31.02], [-0.9, -0.33, 32.6], [-8.19, -3.41, 32.6], [-6.36, -5.23, 8.78], [-6.37, -8.31, 8.79], [-4.55, -9.34, 10.36], [-4.55, -6.77, 11.27], [-6.37, -9.34, 12.22], [-6.36, -6.77, 13.13], [-4.55, -7.81, 14.69], [-4.55, -5.75, 14.71], [-6.36, -9.2, 17.73], [-6.36, -7.14, 17.75], [-4.55, -8.18, 19.31], [-4.55, -5.6, 20.21], [-6.36, -8.18, 21.18], [-6.36, -5.61, 22.08], [-4.55, -6.65, 23.64], [-4.55, -9.73, 23.66], [-6.36, -8.03, 26.68], [-6.36, -5.97, 26.7], [-4.55, -7.01, 28.26], [-4.55, -9.58, 29.16], [-6.36, -7.01, 30.13], [-6.36, -9.59, 31.03], [-4.54, -5.48, 32.6], [-4.56, -8.55, 32.6], [-2.73, -5.23, 8.78], [-10.01, -8.31, 8.79], [-8.18, -9.34, 10.36], [-8.18, -6.77, 11.27], [-10.0, -9.34, 12.22], [-2.73, -6.77, 13.13], [-8.18, -7.81, 14.69], [-8.18, -5.75, 14.71], [-10.0, -9.2, 17.73], [-2.73, -7.14, 17.75], [-8.18, -8.18, 19.31], [-8.18, -5.6, 20.21], [-10.0, -8.18, 21.18], [-2.73, -5.61, 22.08], [-8.18, -6.65, 23.64], [-8.18, -9.73, 23.66], [-10.0, -8.03, 26.68], [-2.73, -5.97, 26.7], [-8.18, -7.01, 28.26], [-8.18, -9.58, 29.16], [-2.73, -7.01, 30.13], [-10.0, -9.58, 31.03], [-8.19, -5.48, 32.6], [-8.17, -8.55, 32.6], [-1.61, -2.38, 68.04], [-0.38, -0.32, 66.3], [-2.79, -0.32, 64.24], [-1.56, -2.38, 62.55], [-0.34, -0.32, 60.8], [-2.77, -0.33, 59.04], [-1.55, -2.38, 57.35], [-0.33, -0.32, 55.28], [-2.74, -0.32, 53.54], [-1.58, -2.38, 50.35], [-0.36, -0.33, 48.61], [-2.78, -0.33, 46.54], [-1.56, -2.38, 44.85], [-0.34, -0.32, 43.09], [-2.77, -0.33, 41.34], [-1.54, -2.38, 39.64], [-0.31, -0.32, 37.59], [-2.72, -0.31, 35.86], [-5.25, -4.44, 68.04], [-4.02, -2.38, 66.3], [-6.43, -2.38, 64.24], [-5.2, -4.44, 62.55], [-3.98, -2.38, 60.8], [-6.41, -2.38, 59.04], [-5.19, -4.44, 57.35], [-3.97, -2.38, 55.28], [-6.38, -2.38, 53.54], [-5.22, -4.44, 50.35], [-3.99, -2.39, 48.61], [-6.42, -2.38, 46.54], [-5.2, -4.44, 44.85], [-3.98, -2.38, 43.09], [-6.41, -2.38, 41.34], [-5.18, -4.43, 39.64], [-3.96, -2.37, 37.59], [-6.36, -2.36, 35.84], [-5.25, -8.55, 68.04], [-4.02, -6.5, 66.3], [-6.43, -6.49, 64.24], [-5.2, -8.56, 62.55], [-3.98, -6.5, 60.8], [-6.41, -6.5, 59.04], [-5.19, -8.55, 57.35], [-3.97, -6.5, 55.28], [-6.38, -6.5, 53.54], [-5.22, -8.55, 50.35], [-3.99, -6.5, 48.61], [-6.42, -6.5, 46.54], [-5.2, -8.56, 44.85], [-3.98, -6.5, 43.09], [-6.41, -6.5, 41.34], [-5.18, -8.55, 39.65], [-3.96, -6.49, 37.59], [-6.36, -6.5, 35.84], [-8.88, -6.49, 68.04], [-7.65, -4.44, 66.3], [-2.79, -4.44, 64.24], [-8.84, -6.5, 62.55], [-7.62, -4.44, 60.8], [-2.77, -4.44, 59.04], [-8.82, -6.5, 57.35], [-7.61, -4.44, 55.28], [-2.74, -4.44, 53.54], [-8.85, -6.5, 50.35], [-7.63, -4.44, 48.61], [-2.78, -4.44, 46.54], [-8.84, -6.5, 44.85], [-7.62, -4.44, 43.09], [-2.77, -4.44, 41.34], [-8.81, -6.49, 39.64], [-7.58, -4.43, 37.57], [-2.73, -4.43, 35.86], [-5.25, -0.32, 68.04], [-7.65, -8.55, 66.3], [-10.07, -8.55, 64.24], [-5.2, -0.33, 62.55], [-7.62, -8.55, 60.8], [-10.04, -8.56, 59.04], [-5.19, -0.32, 57.35], [-7.61, -8.55, 55.28], [-10.02, -8.55, 53.54], [-5.22, -0.33, 50.35], [-7.63, -8.56, 48.61], [-10.05, -8.55, 46.54], [-5.2, -0.33, 44.85], [-7.62, -8.55, 43.09], [-10.04, -8.56, 41.34], [-5.18, -0.32, 39.65], [-7.59, -8.55, 37.59], [-10.0, -8.55, 35.86]], "largest_force_eV_per_A": 0.014}, "notes_on_the_results": {"warnings": ["In r²SCAN's narrower gaps the two crystals' bands overlap, so charge that passes between them may make the offsets too small."]}, "run_times": ["structure search with the learned potential PET-MAD and D3 (186 atoms): 246 s on 16 vCPUs (AMD EPYC).", "r²SCAN+rVV10 potentials and edges of a bulk crystal in our DFT code, 2 runs (8 to 9 atoms): 8 to 9 s each on 16 vCPUs (AMD EPYC).", "HSE06 band edges of a bulk crystal in our DFT code, 2 runs (8 to 9 atoms): 9 to 17 s each on 16 vCPUs (AMD EPYC).", "r²SCAN+rVV10 relaxation of a slab in our DFT code, 3 runs (90 to 186 atoms): 41 to 813 s each on 16 vCPUs (AMD EPYC, Intel Xeon).", "r²SCAN+rVV10 single point of a slab in our DFT code, 3 runs (90 to 186 atoms): 37 to 624 s each on 16 vCPUs (AMD EPYC, Intel Xeon)."]}